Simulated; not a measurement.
{"property": "nucleation of a metal on a surface: a small cluster, flat against heaped", "metal": "Sn", "atoms": 2, "substrate": "bare TaC(100)", "series": ["Sn clusters on bare TaC(100), by the number of atoms", "Clusters of 2 atoms on bare TaC(100), by the metal", "Clusters of 2 Sn atoms, by the substrate"], "slab": "The slab was cut from the bulk crystal, with 4 atomic layers. The lowest 2 are held at the bulk's places. Its cell has 104 atoms. ", "method": "Plane-wave PAW DFT, with a dipole correction, a 3×3 k-mesh and 0.15 eV of Gaussian smearing, from which the energies are extrapolated to none. r²SCAN+rVV10 (cutoff 450 eV) chose the structures. RPBE (420 eV) and PBEsol (420 eV) relaxed those again wherever they give a value, with no wider search. All are on r²SCAN+rVV10's lattice. In the DFT code each final energy had a search for lower electronic states with collinear spins, which doesn't try every magnetic order. There is no spin–orbit, zero-point or thermal term, and no vibrations were calculated. The free atom is in each method's lowest state, which needn't be the real atom's.", "search": "The learned potentials PET-MAD-S v1.6.0 and PET-OMat-S v1.0.0 (with D3) and a third one relaxed 350 random, grown and altered starts, and any that split or came within 4.3 Å of its periodic image was dropped. r²SCAN+rVV10 at 450 eV on a 2×2 k-mesh shifted off Γ began to relax 6 of their low structures, and went on with 2, of which 1 had the full settings. A potential also chose some of the relaxations' steps, but every structure here ends on DFT's own forces (at most 0.06 eV/Å, or 0.08 in the other relaxed methods).", "definitions": "A cluster is heaped if an atom sits on top of others, or stands over 1.2 Å above one and clearly further from the slab, so an upright one counts. Any other is called flat, and can be tilted, puckered or even three-dimensional. Either may be a saddle. One under which a bond of the slab has parted counts apart, as reacted. Reactions, alloying and defects weren't searched for. But for their difference, the energies are of the lower of flat and heaped, and a positive binding is a gain.", "known_errors": "This method missed our own marks against measurements. In r²SCAN+rVV10, dimers' binding on metals had a median error of 47% (0.09 eV; always guessing the measured median gives 34%), too strong in 6 of 14, with the right sign in 10 of 11 changes over 0.1 eV. Lone atoms' binding, nearly all on metals, had a median error of 26% (0.53 eV; always guessing the measured median gives 15%), too strong in 21 of 26, with the right sign in 48 of 62 changes over 0.1 eV. Whether the flat cluster of six is the lower gave the observed wetting in 50 of 59 pairs, and wrongly said 'wets' in 9 and 'does not wet' in 0, while guessing that metals alone are wetted gets 50. No nitride, silica or passivated face was among these. A search of twice the effort from another seed, on 25 random pairs of this sort, ended over 0.1 eV lower for 8 of 129 structures and as much higher for 1 (by at most 1.2 eV, or 11% of that one's binding against free atoms). It found 6 forms that the first hadn't, and missed 3. With a denser mesh (and a metal one layer thicker) or a wider sheet, the binding per atom of 12 clusters of four against free atoms moved by at most 0.09 eV (2%). Heaped less flat moved by at most 0.11 eV (10% of its mean size), but for one case whose new search missed the lowest heap, by 2.0 eV.", "doubts": ["Some of these results are doubtful; see the notes after them."], "energies_eV": {"binding per atom, against lone adatoms": {"r²SCAN+rVV10": 0.04, "RPBE": 0.07, "PBEsol": 0.08}, "binding of the last atom, against a lone adatom": {"r²SCAN+rVV10": 0.07, "RPBE": 0.14, "PBEsol": 0.16}, "binding per atom, against free atoms": {"r²SCAN+rVV10": 3.73, "RPBE": 2.93, "PBEsol": 3.87}}, "agreement_on_the_sign": {"binding per atom, against lone adatoms": "too close to tell, as a value is within 0.04 eV of zero"}, "forms_not_found": {"heaped": "Of the heaped structures that r²SCAN+rVV10 followed, 1 became flat."}, "structures_in_r²SCAN+rVV10": {"surface_cell_ang": [[11.35, 0.0], [0.0, 11.35]], "flat": {"shape": "a line", "raised_atoms": 0, "distances_between_neighbours_ang": [3.1], "each_atom's_nearest_in_the_slab_ang": ["C 2.24", "C 2.24"], "heights_over_the_clean_slab's_highest_atom_but_H_ang": [2.15, 2.15], "largest_move_of_a_slab_atom_but_H_ang": 0.1, "bader_charge_e": 0.22, "atoms'_Hirshfeld_moments_muB": [0.0, 0.0], "moment_of_the_cell_muB": 0.0, "work_function_eV": 3.91, "binding_within_the_cluster_lifted_off_and_frozen_eV": 2.23, "binding_of_that_frozen_cluster_to_the_slab_eV": 5.23, "distance_to_its_periodic_image_ang": 9.0, "atoms_from_its_middle_ang": ["Sn -1.28 0.86 0.00", "Sn 1.28 -0.86 0.00"], "nearest_slab_atoms_ang": ["C 1.30 -0.87 -2.24", "C -1.30 0.87 -2.24", "Ta 0.92 1.37 -2.26", "Ta -0.92 -1.37 -2.26", "Ta 1.75 -3.10 -2.30", "Ta -1.76 3.11 -2.30", "Ta 3.55 -0.43 -2.30", "Ta -3.55 0.43 -2.30"]}}, "lone_adatom": {"binding_against_the_free_atom_eV": {"r²SCAN+rVV10": 3.69, "RPBE": 2.86, "PBEsol": 3.79}, "in_r²SCAN+rVV10": {"each_atom's_nearest_in_the_slab_ang": ["C 2.21"], "heights_over_the_clean_slab's_highest_atom_but_H_ang": [2.08], "largest_move_of_a_slab_atom_but_H_ang": 0.13, "bader_charge_e": 0.0, "atoms'_Hirshfeld_moments_muB": [0.0], "moment_of_the_cell_muB": 0.0, "work_function_eV": 3.93}}, "free_atom's_unpaired_electrons": {"r²SCAN+rVV10": 2.0, "RPBE": 2.0, "PBEsol": 2.0}, "clean_slab_in_r²SCAN+rVV10": {"work_function_eV": 3.57}, "notes_on_the_results": {"doubts": ["The program questioned the state or energy of the free atom in PBEsol (fractionally_occupied_shell)."]}, "run_times": ["relaxations with a learned potential, and not DFT, 4 runs (105 to 106 atoms): 1 to 8 s each on one shared H100.", "search for a cluster's structures on the learned potential PET-MAD-S v1.6.0, 2 runs (105 to 106 atoms): 153 to 505 s each on 8 vCPUs (AMD EPYC).", "search for a cluster's structures on the learned potential PET-OMat-S v1.0.0, 2 runs (105 to 106 atoms): 105 to 374 s each on 8 vCPUs (AMD EPYC).", "r²SCAN+rVV10 points of a first look at a cluster, in the DFT code, 3 runs (105 to 106 atoms): 12 to 13 s each on one H100.", "r²SCAN+rVV10 points of a first look at a cluster (first steps chosen on PET-MAD-S v1.6.0, corrected to them), in the DFT code, 2 runs (105 to 106 atoms): 20 s each on one H100.", "r²SCAN+rVV10 points of a first look at a cluster (first steps chosen on PET-OMat-S v1.0.0, corrected to them), in the DFT code, 6 runs (105 to 106 atoms): 17 to 19 s each on one H100.", "r²SCAN+rVV10 points that relax a cluster (first steps chosen on PET-MAD-S v1.6.0, corrected to them), in the DFT code (106 atoms): 17 s on one H100.", "r²SCAN+rVV10 points that relax a cluster (first steps chosen on PET-OMat-S v1.0.0, corrected to them), in the DFT code (106 atoms): 23 s on one H100.", "r²SCAN+rVV10 points that relax a cluster, with the search for lower states (first steps chosen on PET-MAD-S v1.6.0, corrected to them), in the DFT code, 2 runs (105 to 106 atoms): 53 to 62 s each on one H100.", "RPBE points that relax a cluster, with the search for lower states (first steps chosen on PET-MAD-S v1.6.0, corrected to them), in the DFT code, 2 runs (105 to 106 atoms): 37 to 40 s each on one H100.", "PBEsol points that relax a cluster, with the search for lower states (first steps chosen on PET-MAD-S v1.6.0, corrected to them), in the DFT code, 2 runs (105 to 106 atoms): 36 s each on one H100.", "r²SCAN+rVV10 single points of a cluster lifted off its slab, with the search for lower states, in the DFT code (2 atoms): 9 s on one H100.", "r²SCAN+rVV10 relaxation of a clean slab (104 atoms): 1,177 s on 16 vCPUs (AMD EPYC).", "test of whether clusters break a slab's bonds, on the learned potential PET-MAD-S v1.6.0 (108 atoms): 122 s on 4 vCPUs (AMD EPYC).", "test of whether clusters break a slab's bonds, on the learned potential PET-OMat-S v1.0.0 (108 atoms): 77 s on 4 vCPUs (AMD EPYC).", "drawing of a cluster's random starts, 14 runs (105 to 110 atoms): 2 to 4 s each on 4 vCPUs (AMD EPYC, Intel Xeon).", "RPBE relaxation of a clean slab, 2 runs (104 atoms): 43 to 928 s each on 16 vCPUs (AMD EPYC, Intel Xeon).", "PBEsol relaxation of a clean slab, 2 runs (104 atoms): 40 to 689 s each on 16 vCPUs (AMD EPYC, Intel Xeon).", "r²SCAN+rVV10 single point of a clean slab, with the search for lower states, in the DFT code (104 atoms): 771 s on 16 vCPUs (AMD EPYC).", "r²SCAN+rVV10 states of a free atom in the DFT code (1 atoms): 148 s on 8 vCPUs (AMD EPYC).", "RPBE single point of a clean slab, with the search for lower states, in the DFT code (104 atoms): 477 s on 16 vCPUs (AMD EPYC).", "RPBE states of a free atom in the DFT code (1 atoms): 39 s on 8 vCPUs (AMD EPYC).", "PBEsol single point of a clean slab, with the search for lower states, in the DFT code (104 atoms): 476 s on 16 vCPUs (AMD EPYC).", "PBEsol states of a free atom in the DFT code (1 atoms): 70 s on 8 vCPUs (AMD EPYC)."]}